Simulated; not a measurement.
{"formula": "K3AuS13", "space_group": "P2/c", "property": "Bader charges", "method": {"name": "r²SCAN+rVV10, with Bader's analysis of the density", "program": "our DFT code", "known_error": "In our tests on over 100 crystals, our DFT code's and VASP's mean charges of an element differed by 0.01 e in the median, and by about 0.3 e at most, in perchlorates, where our DFT code's match a calculation with all the electrons."}, "notes": ["Sites are numbered by element in the order of the structure's list, and are given only where an element's atoms differ by 0.05 e or more.", "A Bader charge is not an oxidation state: in a salt it's usually smaller, and in an alloy it also counts how the atoms share the space.", "Our own script averages the atoms' charges, and gives any maximum of the density on a bond between two like atoms of a non-metal or metalloid to those atoms.", "The values leave out spin–orbit coupling."], "caution": "The crystal's structure or ground state is in some doubt; see the notes after the results.", "structure": {"cell": {"a": 14.253, "b": 4.684, "c": 12.843, "beta": 93.72}, "sites": [["K", "2e", 0, 0.3114, 0.25], ["K", "4g", 0.2872, 0.278, 0.1755], ["Au", "2b", 0.5, 0.5, 0], ["S", "2f", 0.5, 0.8821, 0.25], ["S", "4g", 0.0812, 0.1899, 0.5818], ["S", "4g", 0.1489, 0.2113, 0.7281], ["S", "4g", 0.1536, 0.4174, 0.4752], ["S", "4g", 0.2653, 0.1583, 0.4318], ["S", "4g", 0.3732, 0.2047, 0.5435], ["S", "4g", 0.4187, 0.3667, 0.8389]], "relaxed_in": "r²SCAN+rVV10", "starting_structure": "a guess, made by putting other elements into another crystal's structure, and relaxing or resizing it with learned potentials"}, "values": {"mean_charges_e": {"K": 0.83, "Au": 0.36, "S": -0.22}, "charges_of_unlike_sites_e": {"S1": -0.03, "S2": -0.11, "S3": -0.59, "S4": -0.08, "S5": -0.06, "S6": -0.3, "S7": -0.27}, "mean_basin_volumes_Å3": {"K": 20.5, "Au": 23.5, "S": 26.4}}, "ground_state": {"method": "r²SCAN+rVV10", "program": "our DFT code", "energy_above_hull_meV_per_atom": 0, "magnetic_order": "none"}, "notes_on_the_results": {"notes": ["The remaining notes are on the crystal's structure and ground state.", "At its size, the gap in r²SCAN+rVV10 is typically 20 to 40% too narrow, by our tests, and can be under half the real one."]}, "run_times": {"this_property": ["Our DFT code, r²SCAN+rVV10 single point with Bader charges (34 atoms, 48 k-points): 45 s on 16 vCPUs (Intel Xeon)."]}}